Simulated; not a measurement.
{"subject": "Diffusion of Cl in place of Si, with one Si vacancy, along the (101) twin boundary of NiSi (MnP type)", "series": ["Vacancies, alone or with a guest, diffusing along the (101) twin boundary of NiSi (MnP type), in which the moving element changes", "Diffusion of Cl in place of Si, with one Si vacancy, along grain boundaries of NiSi (MnP type), in which the boundary changes"], "method": "Plane-wave PAW r²SCAN, at a cutoff of 480 eV, with no spin–orbit coupling, zero-point energy, tunnelling or entropy. The periodic cell has 224 sites and one defect, 10.1 Å from its images. Its size is fixed, as are the atoms at its second boundary, 13.3 Å away. The perfect crystal's cell has 96 sites, and meshes that are about as dense. A learned potential proposed the defect's forms and the hops between them, some of several atoms at once, within about 4.5 Å of the boundary. An optimiser of ours then relaxed on r²SCAN's forces the forms that might be lowest, and the forms and saddles of the lowest routes, aiming at 0.03 eV/Å, on 4 k-points and with a Gaussian smearing of 0.25 eV. Those runs had no spin. It passed by those of the host's hops that the potential, corrected by the case's DFT results, put about 0.3 eV or more under their route's top. Hops in which atoms pass from site to site in a ring round the cell, or that take an antisite about half its width from the rest of the defect, were left out. Each relaxed hop was traced from end to end, in steps that move no atom by more than about 1 Å, so a short one may have no points but its ends and its top. No frequencies were calculated. Each energy is a single point on 21 k-points, with a search for lower electronic states, extrapolated from a smearing of 0.15 eV. There the program solves a few k-points and interpolates to the rest, and the search's trials take a coarser mesh. The other methods are such single points on r²SCAN's deciding structures, on 21 k-points, scaled to their own volume of NiSi: PBEsol (390 eV, lengths × 0.9978) and RPBE (390 eV, lengths × 1.0162). Lengths, charges and moments are r²SCAN's. A route is a chain of hops that carries Cl on without end, at least partly along the named direction, and its migration barrier is its highest point over that defect's lowest form. A guest and its vacancy or extra atom travel together, within about half the cell's width, so routes on which they part are left out. Of the host's atoms only Si was sent from site to site, so forms and routes with antisites weren't sought, though any that turned up count. They could raise or lower the barrier. Each migration barrier counts from the lowest state in its own cell, so where the boundary binds the mover it can have a higher one than the crystal and still carry more.", "known_errors": "In random cases without a gap, a second search, twice as hard and on another potential, changed the easiest direction's value by 0.03 eV on average (2% of the mean value), and by over 0.1 eV in 4 of 32, and the other direction's by 0.02 eV on average (1% of the mean value), and by over 0.1 eV in 3 of 32. In tests, mostly of metals' grain boundaries, a new search in a cell of about twice the area changed the easiest direction's value by 0.15 eV on average (8% of the mean value), and by over 0.1 eV in 7 of 12, and the other direction's by 0.13 eV on average (6% of the mean value), and by over 0.1 eV in 3 of 11. One ordered boundary or interface at 0 K isn't a real one, which is more disordered and has many routes. ", "lab_check": "Too few measurements could be compared to pass or fail our migration barriers in conducting compounds. The mean error of r²SCAN was 1.56 eV for 3 loosely measured activation energies of guests in films of TiN (205% of their size, with all of ours too high). Such measurements disagree widely, and a film may have open gaps between its grains.", "clean_boundary": {"method": "r²SCAN", "crystal": "MnP type", "disorientation_deg": 85.01, "energy_J_m2": 0.573, "excess_volume_A": 0.15, "roomiest_hole_radius_A": 2.06, "roomiest_hole_radius_in_the_bulk_A": 1.93, "repeat_in_coincidence_cells": 2, "found_by": "A search of 978 trials on interatomic potentials, ranked by the learned PET-MAD, varied the grains' slide, the boundary's number of atoms and its repeat, at the crystal's composition. r²SCAN relaxed the lowest candidates, and this is the lowest of those that ended soundly, or the simplest that ties with it."}, "in_the_perfect_crystal": [{"defect": "Cl in place of Si, with one Si vacancy", "searched": {"PET-MAD": {"starts": 53, "forms": 23, "paths": 134}, "r²SCAN": {"forms": 4, "paths": 4, "further_tops_looked_at": 3}}, "forms": [{"form": "A", "Cl": {"neighbours_A": {"Ni": [2.23, 2.27, 2.31, 2.4]}, "next_atom_beyond_those_A": 2.67, "Voronoi_volume_A3": 14.7, "from_the_nearest_Si_site_A": 0.37, "Bader_charge_e": -0.56}, "emptiest_Si_site_before_it_was_emptied": {"neighbours_A": {"Ni": [2.26, 2.31, 2.31, 2.36, 2.39, 2.39], "Si": [2.65, 2.65]}, "next_atom_beyond_those_A": 3.16, "Voronoi_volume_A3": 12.3}, "nearest_atom_to_that_site_now_A": 2.27, "Cl_to_that_A": 2.32, "over_the_lowest_form_eV": {"r²SCAN": 0.0}}, {"form": "B", "Cl": {"neighbours_A": {"Ni": [2.22, 2.26, 2.32, 2.5, 2.53, 2.6], "Si": [2.75]}, "next_atom_beyond_those_A": 2.96, "Voronoi_volume_A3": 13.5, "from_the_nearest_Si_site_A": 0.24, "Bader_charge_e": -0.57}, "emptiest_Si_site_before_it_was_emptied": {"neighbours_A": {"Ni": [2.26, 2.31, 2.31, 2.36, 2.39, 2.39], "Si": [2.65, 2.65]}, "next_atom_beyond_those_A": 3.16, "Voronoi_volume_A3": 12.3}, "nearest_atom_to_that_site_now_A": 2.27, "Cl_to_that_A": 3.16, "over_the_lowest_form_eV": {"r²SCAN": 0.61}}, {"form": "C", "Cl": {"neighbours_A": {"Ni": [2.11], "Si": [2.2]}, "next_atom_beyond_those_A": 2.65, "Voronoi_volume_A3": 18.4, "from_the_nearest_Si_site_A": 1.76, "Bader_charge_e": -0.74}, "emptiest_Si_site_before_it_was_emptied": {"neighbours_A": {"Ni": [2.26, 2.31, 2.31, 2.36, 2.39, 2.39], "Si": [2.65, 2.65]}, "next_atom_beyond_those_A": 3.16, "Voronoi_volume_A3": 12.3}, "nearest_atom_to_that_site_now_A": 1.78, "Cl_to_that_A": 1.78, "host_atoms_well_off_their_sites": 1, "over_the_lowest_form_eV": {"r²SCAN": 1.32}}], "main_hops": [{"hop": 1, "between_forms": ["B", "C"], "atoms_that_move_A": [["Ni", 1.71], ["Cl", 1.62]], "Cl_at_the_top": {"neighbours_A": {"Ni": [2.12, 2.27], "Si": [2.23]}, "next_atom_beyond_those_A": 2.72, "Voronoi_volume_A3": 17.4, "Bader_charge_e": -0.69}, "top_over_its_two_ends_eV": {"r²SCAN": [0.84, 0.13]}, "top_over_the_lowest_form_eV": {"r²SCAN": 1.45}}], "lowest_route_in_any_direction": {"hops_in_a_repeat": 10, "repeat_A": 3.34, "highest_hop": 1, "migration_barrier_eV": {"r²SCAN": 1.45, "PBEsol": 1.47, "RPBE": 1.27}}}], "at_the_boundary": [{"defect": "Cl in place of Si, with one Si vacancy", "searched": {"PET-MAD": {"starts": 284, "forms": 389, "paths": 786}, "r²SCAN": {"forms": 40, "paths": 33, "further_tops_looked_at": 63}}, "forms": [{"form": "A", "Cl": {"height_A": 1.36, "neighbours_A": {"Ni": [2.22, 2.27, 2.3, 2.43]}, "next_atom_beyond_those_A": 2.92, "Voronoi_volume_A3": 16.0, "from_the_nearest_Si_site_A": 1.25, "Bader_charge_e": -0.56}, "emptiest_Si_site_before_it_was_emptied": {"height_A": 0.3, "neighbours_A": {"Ni": [2.25, 2.3, 2.3, 2.38, 2.38, 2.42, 2.42]}, "next_atom_beyond_those_A": 2.9, "Voronoi_volume_A3": 12.1}, "nearest_atom_to_that_site_now_A": 2.11, "Cl_to_that_A": 2.51, "host_atoms_well_off_their_sites": 1, "over_the_lowest_form_eV": {"r²SCAN": 0.0}}, {"form": "B", "Cl": {"height_A": 1.36, "neighbours_A": {"Ni": [2.22, 2.27, 2.3, 2.43]}, "next_atom_beyond_those_A": 2.92, "Voronoi_volume_A3": 15.9, "from_the_nearest_Si_site_A": 1.25, "Bader_charge_e": -0.56}, "emptiest_Si_site_before_it_was_emptied": {"height_A": 0.3, "neighbours_A": {"Ni": [2.25, 2.3, 2.3, 2.38, 2.38, 2.42, 2.42]}, "next_atom_beyond_those_A": 2.9, "Voronoi_volume_A3": 12.1}, "nearest_atom_to_that_site_now_A": 2.11, "Cl_to_that_A": 2.51, "host_atoms_well_off_their_sites": 1, "over_the_lowest_form_eV": {"r²SCAN": 0.01}}, {"form": "C", "Cl": {"height_A": 0.22, "neighbours_A": {"Ni": [2.22, 2.3, 2.3, 2.47, 2.47]}, "next_atom_beyond_those_A": 3.15, "Voronoi_volume_A3": 15.7, "from_the_nearest_Si_site_A": 1.38, "Bader_charge_e": -0.57}, "emptiest_Si_site_before_it_was_emptied": {"height_A": 0.21, "neighbours_A": {"Ni": [2.29, 2.31, 2.31, 2.36, 2.37], "Si": [2.67, 2.67]}, "next_atom_beyond_those_A": 3.08, "Voronoi_volume_A3": 13.5}, "nearest_atom_to_that_site_now_A": 2.27, "Cl_to_that_A": 2.43, "over_the_lowest_form_eV": {"r²SCAN": 0.91}}, {"form": "D", "Cl": {"height_A": 0.29, "neighbours_A": {"Ni": [2.26, 2.26, 2.27]}, "next_atom_beyond_those_A": 2.71, "Voronoi_volume_A3": 15.2, "from_the_nearest_Si_site_A": 0.63, "Bader_charge_e": -0.54}, "emptiest_Si_site_before_it_was_emptied": {"height_A": 1.82, "neighbours_A": {"Ni": [2.29, 2.31, 2.32, 2.32, 2.44], "Si": [2.66, 2.67, 2.71]}, "next_atom_beyond_those_A": 2.93, "Voronoi_volume_A3": 13.4}, "nearest_atom_to_that_site_now_A": 2.28, "Cl_to_that_A": 5.37, "over_the_lowest_form_eV": {"r²SCAN": 1.16}}, {"form": "E", "Cl": {"height_A": 1.73, "neighbours_A": {"Ni": [2.21, 2.26, 2.34, 2.56, 2.56]}, "next_atom_beyond_those_A": 2.87, "Voronoi_volume_A3": 14.8, "from_the_nearest_Si_site_A": 0.24, "Bader_charge_e": -0.55}, "emptiest_Si_site_before_it_was_emptied": {"height_A": 1.82, "neighbours_A": {"Ni": [2.29, 2.31, 2.32, 2.32, 2.44], "Si": [2.66, 2.67, 2.71]}, "next_atom_beyond_those_A": 2.93, "Voronoi_volume_A3": 13.4}, "nearest_atom_to_that_site_now_A": 2.27, "Cl_to_that_A": 3.21, "over_the_lowest_form_eV": {"r²SCAN": 1.18}}, {"form": "F", "Cl": {"height_A": 1.73, "neighbours_A": {"Ni": [2.2, 2.26, 2.34, 2.56, 2.56]}, "next_atom_beyond_those_A": 2.87, "Voronoi_volume_A3": 14.8, "from_the_nearest_Si_site_A": 0.24, "Bader_charge_e": -0.55}, "emptiest_Si_site_before_it_was_emptied": {"height_A": 1.82, "neighbours_A": {"Ni": [2.29, 2.32, 2.32, 2.32, 2.44], "Si": [2.66, 2.67, 2.71]}, "next_atom_beyond_those_A": 2.93, "Voronoi_volume_A3": 13.4}, "nearest_atom_to_that_site_now_A": 2.27, "Cl_to_that_A": 3.21, "over_the_lowest_form_eV": {"r²SCAN": 1.19}}, {"form": "G", "Cl": {"height_A": 0.29, "neighbours_A": {"Ni": [2.24, 2.25, 2.25]}, "next_atom_beyond_those_A": 2.69, "Voronoi_volume_A3": 15.3, "from_the_nearest_Si_site_A": 0.84, "Bader_charge_e": -0.55}, "emptiest_Si_site_before_it_was_emptied": {"height_A": 0.21, "neighbours_A": {"Ni": [2.29, 2.31, 2.31, 2.36, 2.37], "Si": [2.67, 2.67]}, "next_atom_beyond_those_A": 3.08, "Voronoi_volume_A3": 13.5}, "nearest_atom_to_that_site_now_A": 2.27, "Cl_to_that_A": 4.64, "over_the_lowest_form_eV": {"r²SCAN": 1.32}}], "main_hops": [{"hop": 1, "between_forms": ["one that isn't listed", "E"], "atoms_that_move_A": [["Si", 3.11], ["Si", 0.8]], "Si_at_the_top": {"height_A": 0.2, "neighbours_A": {"Ni": [2.14, 2.16, 2.23, 2.33], "Si": [2.57]}, "next_atom_beyond_those_A": 2.9, "Voronoi_volume_A3": 15.3, "Bader_charge_e": 0.68}, "top_over_the_lowest_form_eV": {"r²SCAN": 1.69}}, {"hop": 2, "between_forms": ["one that isn't listed", "one that isn't listed"], "atoms_that_move_A": [["Si", 2.99]], "Si_at_the_top": {"height_A": 0.2, "neighbours_A": {"Ni": [2.14, 2.16, 2.23, 2.33], "Si": [2.57]}, "next_atom_beyond_those_A": 2.9, "Voronoi_volume_A3": 15.3, "Bader_charge_e": 0.68}, "top_over_the_lowest_form_eV": {"r²SCAN": 1.69}}, {"hop": 3, "between_forms": ["one that isn't listed", "F"], "atoms_that_move_A": [["Si", 3.11], ["Si", 0.8]], "Si_at_the_top": {"height_A": 0.21, "neighbours_A": {"Ni": [2.14, 2.16, 2.23, 2.33], "Si": [2.56]}, "next_atom_beyond_those_A": 2.9, "Voronoi_volume_A3": 15.3, "Bader_charge_e": 0.68}, "top_over_the_lowest_form_eV": {"r²SCAN": 1.69}}, {"hop": 4, "between_forms": ["F", "E"], "atoms_that_move_A": [["Cl", 3.05]], "Cl_at_the_top": {"height_A": 1.43, "neighbours_A": {"Ni": [2.18, 2.2]}, "next_atom_beyond_those_A": 2.45, "Voronoi_volume_A3": 15.1, "Bader_charge_e": -0.6}, "top_over_its_two_ends_eV": {"r²SCAN": [0.54, 0.54]}, "top_over_the_lowest_form_eV": {"r²SCAN": 1.73}}, {"hop": 5, "between_forms": ["G", "C"], "atoms_that_move_A": [["Cl", 3.27]], "Cl_at_the_top": {"height_A": 0.35, "neighbours_A": {"Ni": [2.22, 2.23]}, "next_atom_beyond_those_A": 2.5, "Voronoi_volume_A3": 15.3, "Bader_charge_e": -0.56}, "top_over_its_two_ends_eV": {"r²SCAN": [0.49, 0.9]}, "top_over_the_lowest_form_eV": {"r²SCAN": 1.8}}, {"hop": 6, "between_forms": ["one that isn't listed", "one that isn't listed"], "atoms_that_move_A": [["Si", 3.74]], "Si_at_the_top": {"height_A": 1.82, "neighbours_A": {"Ni": [2.18, 2.24, 2.32, 2.52, 2.72], "Si": [2.47, 2.51, 2.63, 2.69]}, "next_atom_beyond_those_A": 3.27, "Voronoi_volume_A3": 13.2, "Bader_charge_e": 0.42}, "top_over_the_lowest_form_eV": {"r²SCAN": 1.85}}, {"hop": 7, "between_forms": ["G", "D"], "atoms_that_move_A": [["Si", 2.56]], "Si_at_the_top": {"height_A": 0.57, "neighbours_A": {"Ni": [2.14, 2.14]}, "next_atom_beyond_those_A": 2.37, "Voronoi_volume_A3": 15.8, "Bader_charge_e": 0.65}, "top_over_its_two_ends_eV": {"r²SCAN": [0.56, 0.73]}, "top_over_the_lowest_form_eV": {"r²SCAN": 1.88}}], "lowest_route_along_[010]": {"hops_in_a_repeat": 16, "repeat_A": {"[010]": 6.69, "[-101]": 0.0}, "highest_hop": 4, "migration_barrier_eV": {"r²SCAN": 1.73, "PBEsol": 1.61, "RPBE": 1.47}}, "lowest_route_along_[-101]": {"hops_in_a_repeat": 14, "repeat_A": {"[010]": 0.0, "[-101]": 7.56}, "highest_hop": 7, "migration_barrier_eV": {"r²SCAN": 1.88, "PBEsol": 1.95, "RPBE": 1.7}}}], "result": {"in the perfect crystal": {"migration_barrier_eV": {"r²SCAN": 1.45, "PBEsol": 1.47, "RPBE": 1.27}}, "along [010]": {"migration_barrier_eV": {"r²SCAN": 1.73, "PBEsol": 1.61, "RPBE": 1.47}}, "along [-101]": {"migration_barrier_eV": {"r²SCAN": 1.88, "PBEsol": 1.95, "RPBE": 1.7}}, "segregation_energy_eV_negative_if_bound": {"r²SCAN": -0.93, "PBEsol": -0.73, "RPBE": -0.78}, "easiest_top_over_the_lowest_state_in_the_perfect_crystal_eV": {"r²SCAN": 0.79, "PBEsol": 0.87, "RPBE": 0.69}, "easiest_direction_less_the_perfect_crystal_eV": {"r²SCAN": 0.28, "PBEsol": 0.14, "RPBE": 0.2}, "agreement": "The methods agree on the sign. In r²SCAN, PBEsol and RPBE the migration barrier is higher along the boundary. They span 0.14 eV, or 50% of the largest.", "with_the_segregation_energy_counted": {"about": "That difference plus the segregation energy is the change in the activation energy of the flux that this defect carries, while it's dilute and in equilibrium with the perfect crystal. A strongly bound one soon fills its sites, and then gains less. Another defect may carry more.", "easiest_direction_less_the_perfect_crystal_eV": {"r²SCAN": -0.66, "PBEsol": -0.59, "RPBE": -0.58}, "agreement": "The methods agree on the sign. In r²SCAN, PBEsol and RPBE that flux has a lower activation energy along the boundary. They span 0.08 eV, or 12% of the largest."}, "log10_rates": {"about": "The common logarithm of (kT/h) exp(−E/kT), per second, with that migration barrier as E. The prefactor is assumed, and entropies and correlation are left out, so it may be off by a few powers of ten. It's for a defect that is already there.", "at_100_C": {"easiest direction": {"r²SCAN": -10.5, "PBEsol": -8.9, "RPBE": -7.0, "spread": 3.5}, "perfect crystal": {"r²SCAN": -6.7, "PBEsol": -7.0, "RPBE": -4.3, "spread": 2.7}}, "at_400_C": {"easiest direction": {"r²SCAN": 0.2, "PBEsol": 1.1, "RPBE": 2.1, "spread": 1.9}, "perfect crystal": {"r²SCAN": 2.3, "PBEsol": 2.1, "RPBE": 3.6, "spread": 1.5}}}}, "structures": {"of": "Cl in place of Si, with one Si vacancy, at the boundary, relaxed in r²SCAN", "cell_A": [[6.6893, 7.5588, 0.0], [-6.6893, 7.5588, 0.0], [0.0, 0.0, 26.6576]], "boundary_at_z_A": 13.33, "symbols": "Ni Ni Ni Ni Ni Ni Ni Ni Ni Ni Ni Ni Ni Ni Ni Ni Ni Ni Ni Ni Ni Ni Ni Ni Si Si Si Si Si Si Si Si Si Si Si Si Si Si Si Si Ni Ni Ni Ni Ni Ni Ni Ni Ni Ni Ni Ni Ni Ni Ni Ni Ni Ni Ni Ni Ni Ni Ni Ni Ni Ni Ni Ni Ni Ni Ni Ni Ni Ni Ni Ni Ni Ni Ni Ni Ni Ni Ni Ni Ni Ni Ni Ni Ni Ni Ni Ni Ni Ni Ni Ni Ni Ni Ni Ni Ni Ni Ni Ni Ni Ni Ni Ni Ni Ni Ni Ni Ni Ni Ni Ni Ni Ni Ni Ni Ni Ni Ni Ni Ni Ni Ni Ni Si Si Si Si Si Si Si Si Si Si Si Si Si Si Si Si Si Si Si Si Si Si Si Si Si Si Si Si Si Si Si Si Si Si Si Si Si Si Si Si Si Si Si Si Si Si Si Si Si Si Si Si Si Si Si Si Si Si Si Si Si Si Si Si Si Si Si Si Si Si Si Si Si Si Si Si Si Si Si Si Si Si Si Si Si Si Si Si Si Si Si Si Si Si Cl", "lowest_form_A": [[0.57, 6.38, 0.34], [4.44, 6.38, 0.34], [0.96, 4.14, 1.7], [4.05, 4.14, 1.7], [2.51, 0.21, 1.78], [5.85, 0.26, 1.91], [5.85, 4.04, 24.75], [2.51, 3.99, 24.88], [0.96, 0.36, 24.96], [4.05, 0.36, 24.96], [4.44, 2.61, 26.31], [0.57, 2.6, 26.31], [0.57, 13.94, 0.34], [4.44, 13.94, 0.34], [0.96, 11.7, 1.7], [4.05, 11.7, 1.7], [2.51, 7.77, 1.78], [5.85, 7.82, 1.91], [5.85, 11.6, 24.75], [2.51, 11.55, 24.88], [0.96, 7.92, 24.96], [4.05, 7.92, 24.96], [4.44, 10.16, 26.31], [0.57, 10.16, 26.31], [2.51, 5.13, 0.21], [5.85, 4.46, 0.3], [0.84, 1.82, 1.82], [4.18, 1.82, 1.82], [0.84, 5.6, 24.84], [4.18, 5.6, 24.84], [5.85, 0.68, 26.36], [2.51, 1.35, 26.45], [2.51, 12.69, 0.21], [5.85, 12.02, 0.3], [0.84, 9.38, 1.82], [4.18, 9.38, 1.82], [0.84, 13.16, 24.84], [4.18, 13.16, 24.84], [5.85, 8.24, 26.36], [2.51, 8.91, 26.45], [0.82, 2.88, 4.02], [4.18, 2.88, 4.03], [2.5, 6.61, 4.14], [5.84, 6.58, 4.14], [4.16, 0.67, 5.45], [0.84, 0.67, 5.44], [5.84, 4.38, 5.5], [2.5, 4.39, 5.55], [4.19, 7.0, 7.8], [0.79, 7.01, 7.78], [5.86, 3.14, 7.84], [2.48, 3.18, 7.87], [0.75, 4.81, 9.12], [4.21, 4.83, 9.14], [5.77, 1.0, 9.3], [2.5, 0.96, 9.28], [0.7, 3.56, 11.51], [4.14, 3.61, 11.49], [6.05, 7.25, 11.62], [2.47, 7.31, 11.54], [0.96, 4.84, 13.78], [5.67, 4.98, 13.0], [5.58, 1.18, 13.66], [2.78, 1.22, 13.68], [6.08, 3.41, 15.04], [2.5, 3.37, 15.13], [4.14, 7.24, 15.19], [0.93, 7.27, 15.1], [5.88, 4.68, 17.37], [2.54, 4.65, 17.41], [4.24, 0.96, 17.48], [0.83, 0.94, 17.48], [2.52, 6.89, 18.8], [5.86, 6.89, 18.8], [0.84, 3.18, 18.88], [4.21, 3.18, 18.85], [2.53, 0.57, 21.11], [5.87, 0.57, 21.16], [0.85, 4.41, 21.21], [4.19, 4.42, 21.21], [5.86, 2.78, 22.52], [2.52, 2.82, 22.53], [0.84, 6.64, 22.64], [4.19, 6.64, 22.64], [0.82, 10.43, 4.02], [4.17, 10.43, 4.01], [2.5, 14.17, 4.12], [5.84, 14.14, 4.14], [4.16, 8.21, 5.45], [0.82, 8.21, 5.45], [5.84, 11.94, 5.5], [2.5, 11.93, 5.53], [4.14, 14.56, 7.81], [0.84, 14.56, 7.76], [5.82, 10.69, 7.83], [2.48, 10.7, 7.86], [0.81, 12.31, 9.18], [4.18, 12.36, 9.18], [5.86, 8.5, 9.28], [2.5, 8.48, 9.27], [0.84, 11.14, 11.52], [4.16, 11.1, 11.38], [5.85, 14.86, 11.58], [2.36, 14.8, 11.62], [2.75, 12.52, 12.97], [5.37, 12.55, 12.99], [5.65, 8.78, 13.69], [2.79, 8.74, 13.66], [5.95, 11.0, 15.05], [2.36, 10.97, 15.02], [4.21, 14.85, 15.23], [0.85, 14.91, 15.14], [5.86, 12.24, 17.36], [2.53, 12.25, 17.36], [4.19, 8.52, 17.45], [0.86, 8.49, 17.48], [2.52, 14.46, 18.79], [5.89, 14.45, 18.8], [0.86, 10.75, 18.89], [4.19, 10.75, 18.83], [2.52, 8.13, 21.12], [5.86, 8.13, 21.16], [0.86, 11.98, 21.21], [4.19, 11.98, 21.2], [5.85, 10.34, 22.52], [2.52, 10.38, 22.53], [0.84, 14.2, 22.63], [4.19, 14.2, 22.63], [0.83, 6.3, 2.58], [4.18, 6.3, 2.58], [5.85, 4.37, 3.19], [2.5, 4.4, 3.32], [2.5, 1.31, 3.82], [5.84, 1.31, 3.88], [4.17, 5.96, 5.7], [0.82, 5.96, 5.69], [4.17, 2.88, 6.3], [0.82, 2.87, 6.29], [5.82, 0.95, 7.03], [2.5, 0.98, 7.02], [5.85, 5.4, 7.63], [2.48, 5.44, 7.7], [0.82, 2.56, 9.47], [4.11, 2.6, 9.47], [4.21, 6.98, 10.1], [0.78, 7.01, 10.04], [5.81, 5.06, 10.76], [5.81, 2.04, 11.52], [2.45, 1.99, 11.49], [4.27, 7.05, 12.97], [4.26, 3.12, 13.69], [0.87, 2.52, 13.58], [2.52, 5.62, 15.24], [5.88, 5.73, 15.16], [2.55, 1.23, 15.95], [5.92, 1.2, 15.89], [0.85, 3.13, 16.65], [4.27, 3.16, 16.55], [4.2, 6.23, 17.22], [0.86, 6.23, 17.17], [2.53, 1.6, 19.0], [5.88, 1.59, 19.04], [2.52, 4.68, 19.66], [5.87, 4.7, 19.64], [0.85, 6.61, 20.37], [4.19, 6.62, 20.37], [0.85, 2.15, 20.98], [4.2, 2.16, 20.97], [5.86, 5.08, 22.77], [2.52, 5.07, 22.83], [2.51, 0.62, 23.34], [5.86, 0.58, 23.47], [0.84, 2.52, 24.07], [4.19, 2.52, 24.07], [0.83, 13.86, 2.58], [4.18, 13.86, 2.58], [5.85, 11.93, 3.19], [2.51, 11.97, 3.31], [2.5, 8.86, 3.83], [5.84, 8.86, 3.88], [4.16, 13.53, 5.68], [0.83, 13.52, 5.67], [4.16, 10.42, 6.28], [0.82, 10.42, 6.28], [5.85, 8.5, 7.01], [2.49, 8.49, 7.02], [5.82, 12.97, 7.63], [2.49, 12.95, 7.64], [0.81, 10.05, 9.49], [4.17, 10.05, 9.41], [4.14, 14.56, 10.11], [0.84, 14.51, 9.98], [5.85, 12.7, 10.78], [2.5, 12.63, 10.73], [5.81, 9.53, 11.49], [2.5, 9.54, 11.48], [0.87, 13.83, 13.14], [4.15, 14.48, 13.02], [4.16, 10.65, 13.61], [0.85, 9.94, 13.48], [2.52, 13.29, 15.15], [5.94, 13.29, 15.12], [2.52, 8.8, 15.9], [5.84, 8.8, 15.91], [0.87, 10.68, 16.68], [4.17, 10.74, 16.52], [4.21, 13.8, 17.2], [0.85, 13.81, 17.16], [2.53, 9.16, 19.02], [5.85, 9.16, 19.02], [2.53, 12.26, 19.63], [5.87, 12.25, 19.63], [0.85, 14.19, 20.36], [4.2, 14.19, 20.36], [0.85, 9.71, 20.99], [4.19, 9.72, 20.96], [5.86, 12.63, 22.77], [2.52, 12.64, 22.83], [2.51, 8.18, 23.35], [5.86, 8.14, 23.47], [0.84, 10.08, 24.07], [4.19, 10.08, 24.08], [2.3, 5.13, 11.97]], "top_of_the_easiest_route_A": [[0.57, 6.38, 0.34], [4.44, 6.38, 0.34], [0.96, 4.14, 1.7], [4.05, 4.14, 1.7], [2.51, 0.21, 1.78], [5.85, 0.26, 1.91], [5.85, 4.04, 24.75], [2.51, 3.99, 24.88], [0.96, 0.36, 24.96], [4.05, 0.36, 24.96], [4.44, 2.61, 26.31], [0.57, 2.6, 26.31], [0.57, 13.94, 0.34], [4.44, 13.94, 0.34], [0.96, 11.7, 1.7], [4.05, 11.7, 1.7], [2.51, 7.77, 1.78], [5.85, 7.82, 1.91], [5.85, 11.6, 24.75], [2.51, 11.55, 24.88], [0.96, 7.92, 24.96], [4.05, 7.92, 24.96], [4.44, 10.16, 26.31], [0.57, 10.16, 26.31], [2.51, 5.13, 0.21], [5.85, 4.46, 0.3], [0.84, 1.82, 1.82], [4.18, 1.82, 1.82], [0.84, 5.6, 24.84], [4.18, 5.6, 24.84], [5.85, 0.68, 26.36], [2.51, 1.35, 26.45], [2.51, 12.69, 0.21], [5.85, 12.02, 0.3], [0.84, 9.38, 1.82], [4.18, 9.38, 1.82], [0.84, 13.16, 24.84], [4.18, 13.16, 24.84], [5.85, 8.24, 26.36], [2.51, 8.91, 26.45], [0.83, 2.86, 4.04], [4.18, 2.86, 4.01], [2.5, 6.6, 4.12], [5.86, 6.57, 4.14], [4.16, 0.64, 5.44], [0.84, 0.65, 5.47], [5.85, 4.36, 5.49], [2.5, 4.35, 5.53], [4.17, 6.97, 7.77], [0.82, 6.93, 7.77], [5.79, 3.14, 7.83], [2.54, 3.11, 7.89], [0.84, 4.73, 9.18], [4.17, 4.74, 9.2], [5.93, 0.9, 9.22], [2.51, 0.92, 9.3], [0.83, 3.51, 11.44], [4.26, 3.59, 11.53], [5.7, 7.23, 11.62], [2.55, 7.08, 11.61], [2.28, 4.91, 13.02], [6.04, 5.02, 13.0], [6.24, 1.29, 13.7], [2.27, 1.18, 13.68], [5.7, 3.48, 15.06], [2.67, 3.41, 15.03], [4.14, 7.38, 15.15], [0.87, 7.33, 15.27], [5.86, 4.73, 17.37], [2.51, 4.71, 17.38], [4.21, 0.98, 17.47], [0.84, 1.01, 17.48], [2.52, 6.93, 18.81], [5.86, 6.93, 18.81], [0.85, 3.22, 18.85], [4.19, 3.21, 18.89], [2.52, 0.59, 21.12], [5.86, 0.6, 21.16], [0.85, 4.44, 21.21], [4.18, 4.44, 21.21], [5.86, 2.8, 22.52], [2.51, 2.84, 22.53], [0.83, 6.65, 22.64], [4.19, 6.65, 22.64], [0.82, 10.42, 4.02], [4.18, 10.42, 4.02], [2.5, 14.16, 4.13], [5.85, 14.12, 4.13], [4.18, 8.2, 5.44], [0.83, 8.2, 5.43], [5.85, 11.9, 5.49], [2.5, 11.91, 5.53], [4.18, 14.52, 7.77], [0.82, 14.54, 7.81], [5.81, 10.66, 7.88], [2.52, 10.69, 7.85], [0.82, 12.37, 9.17], [4.17, 12.3, 9.18], [5.85, 8.48, 9.3], [2.4, 8.46, 9.21], [0.78, 11.26, 11.39], [4.15, 11.2, 11.49], [5.75, 14.63, 11.64], [2.64, 14.78, 11.62], [2.31, 12.57, 13.0], [6.02, 12.43, 13.01], [6.08, 8.77, 13.68], [2.36, 8.81, 13.79], [5.76, 11.0, 15.07], [2.65, 11.07, 15.09], [4.23, 14.96, 15.12], [0.82, 14.9, 15.24], [5.89, 12.28, 17.37], [2.52, 12.31, 17.37], [4.2, 8.54, 17.49], [0.84, 8.58, 17.49], [2.52, 14.49, 18.79], [5.86, 14.49, 18.8], [0.84, 10.78, 18.85], [4.19, 10.78, 18.89], [2.51, 8.16, 21.12], [5.86, 8.16, 21.16], [0.85, 12.01, 21.21], [4.18, 12.0, 21.21], [5.86, 10.36, 22.52], [2.51, 10.39, 22.53], [0.84, 14.21, 22.64], [4.19, 14.21, 22.64], [0.83, 6.3, 2.58], [4.18, 6.3, 2.58], [5.85, 4.36, 3.19], [2.5, 4.4, 3.31], [2.5, 1.3, 3.83], [5.84, 1.3, 3.88], [4.17, 5.94, 5.67], [0.83, 5.93, 5.67], [4.16, 2.84, 6.27], [0.83, 2.86, 6.33], [5.85, 0.91, 6.99], [2.51, 0.92, 7.04], [5.83, 5.4, 7.62], [2.51, 5.38, 7.64], [0.83, 2.46, 9.47], [4.27, 2.44, 9.56], [4.11, 7.01, 10.0], [0.79, 6.9, 10.07], [5.83, 5.08, 10.74], [2.52, 4.96, 10.76], [2.59, 1.99, 11.51], [0.77, 6.66, 13.17], [4.14, 6.32, 13.15], [4.24, 2.42, 13.48], [0.85, 3.07, 13.64], [2.53, 5.73, 15.18], [5.83, 5.8, 15.16], [2.52, 1.26, 15.92], [5.89, 1.31, 15.91], [0.87, 3.2, 16.54], [4.18, 3.18, 16.67], [4.18, 6.29, 17.19], [0.86, 6.29, 17.25], [2.52, 1.63, 19.01], [5.86, 1.63, 19.04], [2.52, 4.73, 19.64], [5.86, 4.72, 19.64], [0.84, 6.65, 20.37], [4.19, 6.65, 20.38], [0.84, 2.18, 20.97], [4.19, 2.18, 20.99], [5.86, 5.09, 22.78], [2.51, 5.09, 22.84], [2.51, 0.63, 23.35], [5.86, 0.59, 23.47], [0.84, 2.52, 24.08], [4.18, 2.52, 24.08], [0.83, 13.86, 2.58], [4.18, 13.86, 2.58], [5.85, 11.92, 3.19], [2.5, 11.96, 3.31], [2.51, 8.86, 3.82], [5.86, 8.86, 3.89], [4.18, 13.49, 5.67], [0.83, 13.51, 5.7], [4.18, 10.4, 6.29], [0.82, 10.41, 6.29], [5.84, 8.48, 7.03], [2.49, 8.48, 6.99], [5.84, 12.92, 7.63], [2.5, 12.96, 7.64], [0.78, 10.13, 9.33], [4.1, 10.01, 9.54], [4.23, 14.55, 10.01], [0.83, 14.57, 10.14], [5.85, 12.53, 10.74], [2.5, 12.61, 10.74], [5.74, 9.55, 11.5], [0.82, 14.47, 13.03], [4.19, 13.86, 13.14], [4.2, 10.22, 13.52], [0.84, 10.94, 13.77], [2.52, 13.38, 15.16], [5.87, 13.31, 15.16], [2.52, 8.89, 15.98], [5.85, 8.84, 15.93], [0.83, 10.8, 16.55], [4.21, 10.76, 16.67], [4.21, 13.85, 17.17], [0.84, 13.85, 17.22], [2.51, 9.2, 19.02], [5.87, 9.19, 19.04], [2.51, 12.29, 19.63], [5.87, 12.28, 19.64], [0.84, 14.21, 20.36], [4.19, 14.2, 20.37], [0.84, 9.75, 20.98], [4.19, 9.74, 20.99], [5.86, 12.64, 22.78], [2.51, 12.65, 22.83], [2.51, 8.19, 23.35], [5.86, 8.15, 23.47], [0.83, 10.08, 24.08], [4.18, 10.08, 24.08], [8.03, 1.64, 11.9]]}, "run_times": ["search for forms and paths on the learned potential PET-MAD, 2 runs (223 atoms): 96 to 14,598 s each on 16 vCPUs (AMD EPYC, AMD EPYC 9755).", "r²SCAN relaxations of forms, paths and saddles in the DFT code, 33 runs (223 atoms): 12 to 202 s each on one H100.", "force constants on the learned potential PET-MAD, from which DFT's optimiser starts, 22 runs (223 atoms): 59 to 565 s each on 8 vCPUs (AMD EPYC, AMD EPYC 9755, Intel Xeon).", "search for forms and paths on the learned potential PET-MAD, 25 runs (95 to 223 atoms): 3 to 813 s each on 8 vCPUs (AMD EPYC, AMD EPYC 9755, Intel Xeon).", "r²SCAN single point, with a search for lower electronic states, in the DFT code, 14 runs (223 atoms): 56 to 82 s each on one H100.", "PBEsol stresses of the perfect crystal, for its lattice, in the DFT code (8 atoms): 54 s on 16 vCPUs (AMD EPYC).", "PBEsol single point, with a search for lower electronic states, in the DFT code, 7 runs (223 to 224 atoms): 29 to 36 s each on one H100.", "RPBE stresses of the perfect crystal, for its lattice, in the DFT code (8 atoms): 49 s on 16 vCPUs (AMD EPYC).", "RPBE single point, with a search for lower electronic states, in the DFT code, 7 runs (223 to 224 atoms): 31 to 40 s each on one H100.", "r²SCAN single point, with a search for lower electronic states, in the DFT code (224 atoms): 55 s on one H200.", "r²SCAN relaxations of forms, paths and saddles in the DFT code, 9 runs (95 atoms): 126 to 3,234 s each on 8 vCPUs (AMD EPYC, Intel Xeon).", "r²SCAN single point, with a search for lower electronic states, in the DFT code, 5 runs (95 to 96 atoms): 314 to 640 s each on 8 vCPUs (AMD EPYC, Intel Xeon).", "PBEsol single point, with a search for lower electronic states, in the DFT code, 3 runs (95 to 96 atoms): 559 to 982 s each on 8 vCPUs (Intel Xeon).", "RPBE single point, with a search for lower electronic states, in the DFT code, 3 runs (95 to 96 atoms): 241 to 784 s each on 8 vCPUs (Intel Xeon)."]}